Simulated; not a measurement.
{"property": "local vibrational modes of a defect", "host": "Hf₀.₅Zr₀.₅O₂ in hafnia's polar orthorhombic form, with Hf and Zr in alternate (001) planes", "formula": "HfZrO4", "defect": "Sr on a site of Hf paired with an interstitial H", "symbol": "Sr_Hf–H_i", "charge": "-1", "space_group_of_the_host": "Pc", "series": ["Local modes of an interstitial H paired with another defect, in Hf₀.₅Zr₀.₅O₂ in hafnia's polar orthorhombic form, with Hf and Zr in alternate (001) planes", "Local modes of Sr_Hf–H_i in Hf₀.₅Zr₀.₅O₂ in hafnia's polar orthorhombic form, with Hf and Zr in alternate (001) planes, by charge", "Local modes of Sr_Hf–H_i(-1) across hosts"], "method": "Every value is calculated by DFT, and not measured, in the plane-wave PAW program VASP 6.6.1, and is in the meta-GGA r²SCAN unless it's under another method's name. The cell has 96 sites, on the lattice of r²SCAN in our DFT code, with one mean-value k-point, a cutoff of 500 eV and the PAW files H_GW, Hf_sv_GW, O_GW_new, Sr_sv_GW and Zr_sv_GW. Its charge has a uniform background, and its forces no correction for that. Each run began with a rough one in PBEsol, from neutral atoms, whose mismatch in charge can set off a BRMIX warning there. The form and spin that it starts from were the lowest at this charge in HSE06, in a search of many sites, shapes and spins in our DFT code, on an earlier build, in which this charge is stable for some Fermi levels. That leaves out states whose carrier spreads into the host's bands. Such a search misses a lower form in about 4% of cases. r²SCAN relaxed that start, and moved the light atom (H#1) by ±0.02 Å along three axes. The other force constants began as the perfect supercell's in r²SCAN, with guessed springs for new bonds. Those that a local mode needs were then calculated, by further moves along it, until at least 95% of it lay along calculated moves. That analysis is by our own code. To compare methods, the screened hybrid HSE06 and the GGAs PBEsol and RPBE were each set to relax the defect in that cell, and to move it there along the highest of those modes, up to three (only the highest of a degenerate set), allowing for a small change in their shape. All keep that one lattice. Each method's own would change its values. A stretch's anharmonic levels solve Schrödinger's equation on r²SCAN's curve along that mode alone. That leaves out its coupling to bends, rotation and the neighbours' own motion, which matters most for H between two atoms or in a strong hydrogen bond. There is no dispersion term, spin–orbit coupling, temperature or zero-point expansion of the lattice.", "lab_check": "For modes of H, r²SCAN passed a check against 43 measured lines, mostly stretches, in Si, Ge, III–V and II–VI compounds and oxides. Taking the anharmonic fundamental where one is given, it was 3.3% off on average and 12% at worst, and its changes between defects in one host were 15% off, with the right sign in all 61 that were over 3%. Ten of those stretches have only a harmonic value, which was 5% too high on average. With the same anharmonic shifts, HSE06 was about 4% off (mostly too high), PBEsol 6% (mostly too low) and RPBE 3%. Over both H and heavier atoms, 45 isotope shifts were 4.6% off. Most of the measured lines were read in abstracts, reviews and tables, and no mode in a gap of the host's bands was among them.", "known_error": "In 95 defects in oxides, nitrides and other crystals with wide gaps, a cell of about twice this size changed local modes by 0.5% on average and 2.6% at most, but for one that relaxed otherwise. A 2×2×2 k-mesh changed those of about 120 defects by 0.2% on average and 3% at most. Harder PAW files at 950 eV changed 115 defects' modes by 0.5% on average and 7% at most. Moving every atom changed three defects' by at most 0.2%. A mode near a band's edge can count as local in one cell and not in another, and one can be missed if it's weakly localised, above all in a gap, or if it lies mostly on a displaced neighbour. Under 1,000 cm⁻¹ HSE06's values, which come from its forces, are now and then rough. ", "definitions": "A local mode here lies outside the perfect crystal's phonon bands (over 1% above their top, or in a gap and 2.5% clear of them), and has at least 30% of its kinetic energy on the light atoms and their neighbours. The defect's other atoms may have modes of their own, which are given apart, and only where they were calculated and lie over 2% above the bands. The point group is that of the atoms within about 3 Å of the defect, to 0.05 Å. Modes that it makes degenerate are given as one, at their mean, since the cell's shape and its k-points can split them, and can lower the point group too. Wavenumbers are harmonic unless they're called anharmonic, and are for each element's commonest isotope. Whether a mode shows in infrared absorption or Raman scattering isn't calculated. A light atom's force constants and own wavenumbers are with every other atom held, along its three principal axes, and aren't lines of a spectrum. Its quartiles are those of the wavenumbers among which its kinetic energy along that axis is shared once all atoms move. Inside the host's bands these are rough, since they rest mostly on the perfect crystal's force constants, and are no sharp lines. A small v is a vacancy.", "structure_in_r²SCAN": {"shape": "One Sr lies on a 7-fold site of Hf, with 8 O at 2.25 to 3.06 Å and 1 H at 2.82 Å. One H lies between the sites, with 1 O at 0.97 Å. Those two atoms are 2.82 Å apart.", "point_group": "C1", "atoms_Å": {"H#1": "0.000 0.000 0.000", "O#2": "-0.680 0.578 -0.380", "Zr#3": "-0.339 -0.533 -2.330", "Hf#4": "0.058 2.402 0.349", "Sr#5": "-2.765 -0.411 0.369", "O#6": "1.063 -1.349 -0.930"}, "largest_force_left_eV/Å": 0.004}, "electrons_in_r²SCAN": {"net_spin_μB": 0, "least_gap_within_one_spin_at_the_k_point_eV": 4.61, "energies_of_other_net_spins_above_it_unrelaxed_eV": {"2 μB": 4.65}}, "top_of_the_host's_phonon_bands_in_r²SCAN": "784 cm⁻¹, from the force constants of a perfect cell of 144 sites. Those lack the long-range field of the longest longitudinal optical waves, which may lie higher, or in a gap. Without that field a gap among the optical bands can also close, and a mode in it then isn't listed.", "local_modes": [{"r²SCAN_wavenumber_cm⁻¹": 3613, "degeneracy": 1, "lies": "361% above the host's phonon bands", "motion": "It mainly stretches O#2–H#1.", "shares_of_its_kinetic_energy": {"H#1": 0.94, "O#2": 0.06}, "moves_for_a_longest_of_1": {"H#1": "0.69 -0.59 0.41", "O#2": "-0.04 0.04 -0.02"}, "changes_of_bonds_with_those_moves": {"H#1–O#2": 1.06, "H#1–Zr#3": 0.36, "H#1–Hf#4": 0.51}, "isotopes_in_r²SCAN": [{"change": "D in place of H at H#1", "wavenumber_cm⁻¹": 2626, "shift_cm⁻¹": -986.7, "ratio_of_H's_to_D's": 1.376}, {"change": "¹⁸O in place of ¹⁶O at O#2", "wavenumber_cm⁻¹": 3602, "shift_cm⁻¹": -11.2}], "anharmonic_in_r²SCAN": {"fundamental_cm⁻¹": 3432, "change_from_the_harmonic_%": -5.0, "first_overtone_cm⁻¹": 6676, "fundamental_with_D_cm⁻¹": 2532, "ratio_of_H's_to_D's": 1.356, "change_in_O#2–H#1_in_Å_and_energy_in_eV": ["-0.252 2.928", "-0.126 0.500", "0.000 0.000", "0.126 0.272", "0.252 0.828", "0.379 1.438", "0.505 1.998"]}, "by_method_cm⁻¹": {"r²SCAN": 3613, "HSE06": 3685, "PBEsol": 3399, "RPBE": 3526}, "methods'_range_as_%_of_their_mean": 8.0}, {"r²SCAN_wavenumber_cm⁻¹": 961, "degeneracy": 1, "lies": "23% above the host's phonon bands", "motion": "H#1 moves across its bond to O#2: a bend, or wag.", "shares_of_its_kinetic_energy": {"H#1": 0.92, "O#2": 0.04}, "moves_for_a_longest_of_1": {"H#1": "-0.29 -0.75 -0.59", "O#2": "0.02 0.04 0.03"}, "changes_of_bonds_with_those_moves": {"H#1–Zr#3": -0.79, "H#1–Hf#4": 0.84}, "isotopes_in_r²SCAN": [{"change": "D in place of H at H#1", "no_value": "It then mixes with other modes, or no longer counts as local."}, {"change": "¹⁸O in place of ¹⁶O at O#2", "wavenumber_cm⁻¹": 959, "shift_cm⁻¹": -2.0}], "by_method_cm⁻¹": {"r²SCAN": 961, "HSE06": 981, "PBEsol": 928, "RPBE": 927}, "methods'_range_as_%_of_their_mean": 5.7}], "light_atoms_in_r²SCAN": [{"atom": "H#1", "neighbours_Å": {"O#2": 0.97, "Zr#3": 2.414, "Hf#4": 2.428}, "nearest_N_O_or_F_that_it_faces": "O#6, at 1.95 Å from it and 2.66 Å from O#2, with an angle of 127° at the H", "principal_axes": [{"axis": "-0.69 0.59 -0.41", "force_constant_eV/Å²": 45.7, "own_wavenumber_cm⁻¹": 3512, "quartiles_cm⁻¹": [3610, 3610, 3610]}, {"axis": "0.30 0.75 0.59", "force_constant_eV/Å²": 3.25, "own_wavenumber_cm⁻¹": 937, "quartiles_cm⁻¹": [960, 960, 960]}, {"axis": "0.66 0.29 -0.70", "force_constant_eV/Å²": 1.49, "own_wavenumber_cm⁻¹": 634, "quartiles_cm⁻¹": [590, 650, 700]}], "harmonic_zero_point_energy_saved_by_D_meV": 90}], "bonds_by_method_Å": {"H#1–O#2": {"r²SCAN": 0.97, "HSE06": 0.967, "PBEsol": 0.989, "RPBE": 0.977}, "H#1···O#6": {"r²SCAN": 1.953, "HSE06": 1.956, "PBEsol": 1.887, "RPBE": 1.929}}, "host_crystal": {"primitive_cell_Å": ["0.0000 5.0511 0.0000", "-0.0077 0.0000 5.0781", "5.2654 0.0000 -0.0080"], "supercell_matrices": {"96 sites": [[0, 0, 2], [1, 2, 0], [-2, 0, 1]]}}, "run_times": ["r²SCAN relaxation, force constants and local modes, in VASP, in the small cell (97 atoms): 3,848 s on 16 vCPUs (AMD EPYC).", "HSE06 relaxation and displacements, in VASP, in the small cell (97 atoms): 7,340 s on 32 vCPUs (AMD EPYC).", "PBEsol relaxation and displacements, in VASP, in the small cell (97 atoms): 987 s on 16 vCPUs (AMD EPYC).", "RPBE relaxation and displacements, in VASP, in the small cell (97 atoms): 1,351 s on 16 vCPUs (AMD EPYC).", "r²SCAN single point at another spin, in VASP, in the small cell (97 atoms): 523 s on 16 vCPUs (Intel Xeon)."]}